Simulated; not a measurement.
{"series": "added HBr (1/6 for each (1×1) cell), on bare (110) faces of the class: oxide", "what_changes": "the material, and with it the slab's cell and thickness", "about": "These values are gathered from the members' own records, and the series may have further members that aren't given here. A pair of members is compared in the methods that have both. The methods disagree on it if two put it in opposite orders, each by more than any stated margin, and it's otherwise too close to tell if one is within that margin. Signs are counted likewise. A percentage is null where the mean size is within the margin. Agreement between methods doesn't show that they're right.", "quantities": [{"quantity": "the mean energy of HBr(g) → HBr(surface, split or whole), in eV", "methods_and_checks": ["r²SCAN+rVV10, on the lowest structures that a search on learned potentials and DFT's relaxations found. A mean or a change counts from the starting surface. RPBE, rev-vdW-DF2 and HSE06 are single points on the r²SCAN+rVV10 structures and lattice, and of those only rev-vdW-DF2 has dispersion. The cell keeps the untreated lattice, so a modified layer can be strained. Energies have no zero-point, thermal or spin–orbit terms, and none is a barrier. These values haven't been checked against measurements."], "members": [{"member": "bare rutile GeO₂(110), at 0.9 per nm²", "note": "The added atoms lie on the surface, and break none of its back bonds. Still whole: 0 of the 1 HBr.", "r²SCAN+rVV10": -1.91, "RPBE": -0.98, "rev-vdW-DF2": -1.65, "HSE06": -1.55}, {"member": "bare rutile SnO₂(110), at 0.8 per nm²", "note": "The added atoms lie on the surface, and break none of its back bonds. Still whole: 0 of the 1 HBr.", "r²SCAN+rVV10": -2.61, "RPBE": -1.64, "rev-vdW-DF2": -2.26, "HSE06": -2.28}, {"member": "bare rutile TiO₂(110), at 0.9 per nm²", "note": "The added atoms lie on the surface, and break none of its back bonds. Still whole: 0 of the 1 HBr.", "r²SCAN+rVV10": -1.6, "RPBE": -0.74, "rev-vdW-DF2": -1.38, "HSE06": -1.27}], "agreement": {"margin": 0.03, "all methods": {"on_each_member's_sign": {"agree": 3, "disagree": 0}, "on_each_pair's_order": {"agree": 3, "disagree": 0}}, "RPBE against r²SCAN+rVV10": {"on_each_member's_sign": {"agree": 3, "disagree": 0}, "on_each_pair's_order": {"agree": 3, "disagree": 0}, "mean_difference": 0.92, "mean_absolute_difference_as_percent_of_the_mean_size": 45.1, "mean_absolute_difference_in_changes_between_members_as_percent_of_their_mean_size": 10.9}, "rev-vdW-DF2 against r²SCAN+rVV10": {"on_each_member's_sign": {"agree": 3, "disagree": 0}, "on_each_pair's_order": {"agree": 3, "disagree": 0}, "mean_difference": 0.277, "mean_absolute_difference_as_percent_of_the_mean_size": 13.6, "mean_absolute_difference_in_changes_between_members_as_percent_of_their_mean_size": 12.9}, "HSE06 against r²SCAN+rVV10": {"on_each_member's_sign": {"agree": 3, "disagree": 0}, "on_each_pair's_order": {"agree": 3, "disagree": 0}, "mean_difference": 0.34, "mean_absolute_difference_as_percent_of_the_mean_size": 16.7, "mean_absolute_difference_in_changes_between_members_as_percent_of_their_mean_size": 3.0}}}, {"quantity": "the rise of the vacuum level over the slab's inside, in eV", "methods_and_checks": ["r²SCAN+rVV10, on the lowest structures that a search on learned potentials and DFT's relaxations found. A mean or a change counts from the starting surface. RPBE, rev-vdW-DF2 and HSE06 are single points on the r²SCAN+rVV10 structures and lattice, and of those only rev-vdW-DF2 has dispersion. The cell keeps the untreated lattice, so a modified layer can be strained. Energies have no zero-point, thermal or spin–orbit terms, and none is a barrier. These values haven't been checked against measurements."], "members": [{"member": "bare rutile GeO₂(110), at 0.9 per nm²", "r²SCAN+rVV10": -0.13, "RPBE": -0.11, "rev-vdW-DF2": -0.15, "HSE06": -0.14}, {"member": "bare rutile SnO₂(110), at 0.8 per nm²", "r²SCAN+rVV10": -0.04, "RPBE": -0.02, "rev-vdW-DF2": -0.05, "HSE06": -0.06}, {"member": "bare rutile TiO₂(110), at 0.9 per nm²", "r²SCAN+rVV10": 0.14, "RPBE": 0.16, "rev-vdW-DF2": 0.11, "HSE06": 0.15}], "agreement": {"margin": 0.03, "all methods": {"on_each_member's_sign": {"agree": 2, "disagree": 0, "too_close_to_tell": 1}, "on_each_pair's_order": {"agree": 3, "disagree": 0}}, "RPBE against r²SCAN+rVV10": {"on_each_member's_sign": {"agree": 2, "disagree": 0, "too_close_to_tell": 1}, "on_each_pair's_order": {"agree": 3, "disagree": 0}, "mean_difference": 0.02, "mean_absolute_difference_as_percent_of_the_mean_size": 19.4, "mean_absolute_difference_in_changes_between_members_as_percent_of_their_mean_size": 0.0}, "rev-vdW-DF2 against r²SCAN+rVV10": {"on_each_member's_sign": {"agree": 3, "disagree": 0}, "on_each_pair's_order": {"agree": 3, "disagree": 0}, "mean_difference": -0.02, "mean_absolute_difference_as_percent_of_the_mean_size": 19.4, "mean_absolute_difference_in_changes_between_members_as_percent_of_their_mean_size": 7.4}, "HSE06 against r²SCAN+rVV10": {"on_each_member's_sign": {"agree": 3, "disagree": 0}, "on_each_pair's_order": {"agree": 3, "disagree": 0}, "mean_difference": -0.00667, "mean_absolute_difference_as_percent_of_the_mean_size": 12.9, "mean_absolute_difference_in_changes_between_members_as_percent_of_their_mean_size": 11.1}}}]}